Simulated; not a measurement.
{"material": "Fm-3m SrF₂(110) on C2/m Ga₂O₃(100)", "family": "junctions of semiconductors and insulators", "design": {"substrate": "Ga2O3", "film": "SrF2", "fit": 1}, "method": "One abrupt interface between two stoichiometric slabs in vacuum, at 0 K, with the film strained to the substrate. Indices are on the axes of each space group's standard setting. Each crystal was relaxed beforehand in r²SCAN+rVV10 in VASP. The learned potential PET-MAD ranked its faces and endings, and with D3 chose the arrangement, and but for magnetic metals and some other magnets set the film's thinning and inner displacements and each slab's far face, which DFT holds as they are. r²SCAN+rVV10 in our DFT code (PAW, 480 eV, dipole correction) relaxed up to 6 Å on each side of the interface, and the same atoms of each slab alone, for up to three pairs of endings. The values are those of the pair with the highest work of separation less the cost of its two cuts, which is the potential's less what the bare slabs gain in DFT. Band edges are those of the unstrained bulk crystals in HSE06, plus any spin–orbit shift from r²SCAN in VASP, lined up by the atoms' potentials in each slab's middle, and followed to the interface along any field there.", "check_against_measurements": {"summary": "The valence offsets were compared with published measurements on 103 pairs, whatever face was measured, and the conduction offsets on 40, many of them derived from measured gaps. They were 0.91 and 0.93 eV off (root mean square). Half of the valence offsets were within 0.38 eV, but 19 missed by over 1 eV, and the worst by 3.9 eV. Sorted afterwards, those with a face that is said to be made neutral by a partly filled plane, or with a warning of a field, did no better than predicting no change, and those with a gap of over 6 eV were about 1.2 eV off. The work and the dipole are unchecked. About a fifth of the library was added after this comparison: most of its magnets, ordered alloys and semimetals, every crystal of over 24 atoms, and those with Pr, Nd or a noble gas.", "properties": {"valence offset": {"bar": "missed, with a mean error in a change of 0.92 eV, against a bar of 0.35 and 1.76 for predicting no change", "least_change_taken_as_resolved": "0.95 eV"}, "conduction offset": {"bar": "missed, with a mean error in a change of 0.70 eV, against a bar of 0.35 and 1.42 for predicting no change", "least_change_taken_as_resolved": "0.95 eV"}}}, "known_limit": "Our DFT code often warns that a k-mesh, which is shifted off Γ, lacks the crystal's symmetry. For 107 bulk crystals with that warning, the HSE06 gaps were within 0.1 eV of VASP's. Its effect on the slabs is untested.", "warnings": ["Nothing tests how far the two crystals would react in time, or whether this interface could be grown. Other faces, endings or oxygen contents can give very different values."], "substrate": {"formula": "Ga2O3", "space_group": "C2/m", "lattice_lengths_A": [12.235, 3.04, 5.807], "face": "(100)", "cells_in_the_ending": 1, "outer_planes_before_relaxing": "GaO₂, Ga at 1.0 Å, O₂ at 2.1 Å", "on_the_relaxed_bare_face": "each element's outermost atom lies at a depth of 0.0 Å for O and 0.3 Å for Ga", "hse06_gap_eV": 4.17, "r2scan_rvv10_gap_without_spin_orbit_coupling_eV": 2.97, "spin_orbit_coupling_included": true, "bare_ionisation_energy_eV": 8.14, "bare_electron_affinity_eV": 3.97}, "film": {"formula": "SrF2", "space_group": "Fm-3m", "lattice_lengths_A": [5.774, 5.774, 5.774], "face": "(110)", "cells_in_the_ending": 1, "outer_planes_before_relaxing": "SrF₂, SrF₂ at 2.0 Å", "on_the_relaxed_bare_face": "each element's outermost atom lies at a depth of 0.0 Å for F and 0.1 Å for Sr", "note": "The lattice lengths are the unstrained crystal's, and the bare levels the strained film's.", "hse06_gap_eV": 9.07, "r2scan_rvv10_gap_without_spin_orbit_coupling_eV": 7.5, "spin_orbit_coupling_included": true, "bare_ionisation_energy_eV": 8.66, "bare_electron_affinity_eV": -0.41}, "fit": "3 cells of SrF₂(110) on 4 of Ga₂O₃(100), with [001] along [001], in 70.6 Å² and 241 atoms; the film is strained by +0.6% and −0.7% in the plane and +0.2% along its normal", "values": {"valence_offset_eV": -2.08, "conduction_offset_eV": 2.82, "work_of_separation_J_per_m2": 0.73, "shortest_distance_across_A": 1.95, "interface_dipole_eV": -1.56, "alignment": "straddling (type I), with the lower conduction edge in Ga₂O₃ and the higher valence edge in Ga₂O₃"}, "standard_errors": {}, "definitions": {"valence_offset_eV": "The film's valence edge less the substrate's.", "conduction_offset_eV": "The film's conduction edge less the substrate's.", "work_of_separation_J_per_m2": "The energy to part the interface into two relaxed slabs, with the film still strained.", "shortest_distance_across_A": "The shortest distance between an atom of the substrate and one of the film.", "interface_dipole_eV": "How far joining raises the film's levels against the substrate's, from where a common vacuum level puts them."}, "search": ["the learned potential PET-MAD, with D3's dispersion, relaxed 32 placings, and has a work of separation of 0.70 J/m² for this one", "Ga₂O₃ ends, before relaxing and in one cell of its face, in GaO₂, Ga at 1.0 Å, O₂ at 2.1 Å", "SrF₂ ends, before relaxing and in one cell of its face, in SrF₂, SrF₂ at 2.0 Å"], "other_endings": [], "bonding": "shortest distance across 1.95 Å (F–Ga, the film's atom first); contacts within 1.17 times their covalent radii and 0.7 Å of both atoms' shortest: F–Ga 2.8 per nm² at 1.95–1.98 Å, Sr–O 5.7 per nm² at 2.53–2.82 Å, Sr–Ga 1.4 per nm² at 3.38 Å", "structure": {"cell_A": [[0.0, 5.807, 0.0], [-12.159, 0.0, 0.0], [0.0, 0.0, 53.76]], "symbols": "O O Ga Ga O O Ga Ga O O O O Ga Ga O O Ga Ga O O O O Ga Ga O O Ga Ga O O O O Ga Ga O O Ga Ga O O O O Ga Ga O O Ga Ga O O O O Ga Ga O O Ga Ga O O O O Ga Ga O O Ga Ga O O O O Ga Ga O O Ga Ga O O O O Ga Ga O O Ga Ga O O O O Ga Ga O O Ga Ga O O O O Ga Ga O O Ga Ga O O O O Ga Ga O O Ga Ga O O O O Ga Ga O O Ga Ga O O O O Ga Ga O O Ga Ga O O O O Ga Ga O O Ga Ga O O O O Ga Ga O O Ga Ga O O Sr F F Sr F F Sr F F Sr F F Sr F F Sr F F Sr F F Sr F F Sr F F Sr F F Sr F F Sr F F Sr F F Sr F F Sr F F Sr F F Sr F F Sr F F Sr F F Sr F F Sr F F Sr F F Sr F F Sr F F Sr F F Sr F F Sr F F", "substrate_atoms": 160, "positions_from_the_learned_potential_A": [[-7.6, 1.22, 6.6], [-7.6, 4.52, 6.62], [-9.12, 5.78, 6.88], [-7.6, 2.87, 7.48], [-9.12, 2.85, 8.54], [-9.12, 5.8, 8.77], [-7.6, 5.77, 9.79], [-6.08, 2.96, 10.49], [-7.6, 4.15, 10.63], [-7.6, 1.57, 10.7], [-9.12, 2.75, 12.52], [-6.08, 0.14, 12.6], [-7.6, 1.35, 12.68], [-9.12, 4.34, 13.49], [-7.6, 4.3, 14.53], [-7.6, 1.48, 14.61], [-9.12, 1.44, 15.65], [-7.6, 4.43, 16.46], [-9.12, 5.64, 16.54], [-9.12, 3.03, 16.63], [-7.6, 4.21, 18.46], [-7.6, 1.6, 18.55], [-9.12, 2.81, 18.63], [-7.6, 5.8, 19.43], [-9.12, 5.76, 20.47], [-9.12, 2.94, 20.56], [-7.6, 2.9, 21.59], [-6.08, 0.08, 22.4], [-7.6, 1.29, 22.48], [-7.6, 4.49, 22.57], [-9.14, 5.67, 24.4], [-6.09, 3.08, 24.43], [-7.62, 4.26, 24.55], [-9.17, 1.45, 25.37], [-7.59, 1.42, 26.31], [-7.61, 4.37, 26.49], [-9.1, 4.34, 27.56], [-7.55, 1.48, 28.19], [-9.04, 2.72, 28.5], [-8.99, 0.14, 28.53], [-4.56, 1.22, 6.6], [-4.56, 4.52, 6.62], [-6.08, 5.78, 6.88], [-4.56, 2.87, 7.48], [-6.08, 2.85, 8.54], [-6.08, 5.8, 8.77], [-4.56, 5.77, 9.79], [-3.04, 2.96, 10.49], [-4.56, 4.15, 10.63], [-4.56, 1.57, 10.7], [-6.08, 2.75, 12.52], [-3.04, 0.14, 12.6], [-4.56, 1.35, 12.68], [-6.08, 4.34, 13.49], [-4.56, 4.3, 14.53], [-4.56, 1.48, 14.61], [-6.08, 1.44, 15.65], [-4.56, 4.43, 16.46], [-6.08, 5.64, 16.54], [-6.08, 3.03, 16.63], [-4.56, 4.21, 18.46], [-4.56, 1.6, 18.55], [-6.08, 2.81, 18.63], [-4.56, 5.8, 19.43], [-6.08, 5.76, 20.47], [-6.08, 2.94, 20.56], [-4.56, 2.9, 21.59], [-3.04, 0.08, 22.4], [-4.56, 1.29, 22.48], [-4.56, 4.49, 22.57], [-6.09, 5.65, 24.37], [-3.01, 3.07, 24.45], [-4.55, 4.26, 24.55], [-6.1, 1.46, 25.24], [-4.56, 1.43, 26.23], [-4.55, 4.39, 26.46], [-6.08, 4.37, 27.49], [-4.56, 1.52, 28.08], [-6.06, 2.72, 28.36], [-6.02, 0.17, 28.44], [-1.52, 1.22, 6.6], [-1.52, 4.52, 6.62], [-3.04, 5.78, 6.88], [-1.52, 2.87, 7.48], [-3.04, 2.85, 8.54], [-3.04, 5.8, 8.77], [-1.52, 5.77, 9.79], [-0.0, 2.96, 10.49], [-1.52, 4.15, 10.63], [-1.52, 1.57, 10.7], [-3.04, 2.75, 12.52], [-0.0, 0.14, 12.6], [-1.52, 1.35, 12.68], [-3.04, 4.34, 13.49], [-1.52, 4.3, 14.53], [-1.52, 1.48, 14.61], [-3.04, 1.44, 15.65], [-1.52, 4.43, 16.46], [-3.04, 5.64, 16.54], [-3.04, 3.03, 16.63], [-1.52, 4.21, 18.46], [-1.52, 1.6, 18.55], [-3.04, 2.81, 18.63], [-1.52, 5.8, 19.43], [-3.04, 5.76, 20.47], [-3.04, 2.94, 20.56], [-1.52, 2.9, 21.59], [-0.0, 0.08, 22.4], [-1.52, 1.29, 22.48], [-1.52, 4.49, 22.57], [-3.01, 5.67, 24.39], [-12.15, 3.05, 24.54], [-1.5, 4.28, 24.58], [-2.98, 1.47, 25.31], [-1.54, 1.44, 26.46], [-1.52, 4.41, 26.53], [-3.05, 4.41, 27.54], [-1.57, 1.55, 28.45], [-3.13, 2.78, 28.42], [-3.18, 0.19, 28.53], [-10.64, 1.22, 6.6], [-10.64, 4.52, 6.62], [-0.0, 5.78, 6.88], [-10.64, 2.87, 7.48], [-0.0, 2.85, 8.54], [-0.0, 5.8, 8.77], [-10.64, 5.77, 9.79], [-9.12, 2.96, 10.49], [-10.64, 4.15, 10.63], [-10.64, 1.57, 10.7], [-12.16, 2.75, 12.52], [-9.12, 0.14, 12.6], [-10.64, 1.35, 12.68], [-12.16, 4.34, 13.49], [-10.64, 4.3, 14.53], [-10.64, 1.48, 14.61], [-12.16, 1.44, 15.65], [-10.64, 4.43, 16.46], [-12.16, 5.64, 16.54], [-12.16, 3.03, 16.63], [-10.64, 4.21, 18.46], [-10.64, 1.6, 18.55], [-12.16, 2.81, 18.63], [-10.64, 5.8, 19.43], [-12.16, 5.76, 20.47], [-12.16, 2.94, 20.56], [-10.64, 2.9, 21.59], [-9.12, 0.08, 22.4], [-10.64, 1.29, 22.48], [-10.64, 4.49, 22.57], [-12.15, 5.68, 24.43], [-9.14, 3.06, 24.49], [-10.65, 4.27, 24.58], [-12.15, 1.45, 25.46], [-10.62, 1.42, 26.49], [-10.62, 4.39, 26.54], [-12.15, 4.38, 27.56], [-10.63, 1.5, 28.49], [-0.01, 2.78, 28.52], [-0.03, 0.17, 28.53], [-0.37, 5.4, 47.02], [-2.4, 0.96, 47.15], [-2.4, 4.04, 47.16], [-2.4, 2.5, 45.19], [-0.37, 3.95, 45.1], [-0.37, 1.04, 45.1], [-0.37, 5.4, 43.07], [-2.4, 1.05, 43.1], [-2.4, 3.94, 43.1], [-2.4, 2.5, 41.04], [-0.37, 3.95, 41.04], [-0.37, 1.04, 41.04], [-0.37, 5.4, 39.0], [-2.4, 1.05, 39.0], [-2.4, 3.94, 39.0], [-2.4, 2.5, 36.95], [-0.37, 3.95, 36.95], [-0.37, 1.04, 36.95], [-0.38, 5.4, 34.93], [-2.4, 1.07, 34.88], [-2.4, 3.94, 34.9], [-2.38, 2.54, 32.78], [-0.36, 3.91, 32.96], [-0.35, 1.02, 32.87], [-0.32, 5.34, 30.95], [-1.71, 1.48, 30.41], [-2.45, 4.32, 31.09], [-4.42, 5.4, 47.02], [-6.45, 0.96, 47.15], [-6.45, 4.04, 47.16], [-6.45, 2.5, 45.19], [-4.42, 3.95, 45.1], [-4.42, 1.04, 45.1], [-4.42, 5.4, 43.07], [-6.45, 1.05, 43.1], [-6.45, 3.94, 43.1], [-6.45, 2.5, 41.04], [-4.42, 3.95, 41.04], [-4.42, 1.04, 41.04], [-4.42, 5.4, 39.0], [-6.45, 1.05, 39.0], [-6.45, 3.94, 39.0], [-6.45, 2.5, 36.95], [-4.42, 3.95, 36.95], [-4.42, 1.04, 36.95], [-4.41, 5.39, 34.88], [-6.43, 1.04, 34.88], [-6.44, 3.94, 34.94], [-6.47, 2.47, 32.84], [-4.47, 3.91, 32.89], [-4.32, 1.0, 32.71], [-4.6, 5.31, 30.81], [-6.57, 1.02, 30.94], [-6.53, 3.99, 30.95], [-8.48, 5.4, 47.02], [-10.5, 0.96, 47.15], [-10.5, 4.04, 47.16], [-10.5, 2.5, 45.19], [-8.47, 3.95, 45.1], [-8.47, 1.04, 45.1], [-8.48, 5.4, 43.07], [-10.5, 1.05, 43.1], [-10.5, 3.94, 43.1], [-10.5, 2.5, 41.04], [-8.48, 3.95, 41.04], [-8.48, 1.04, 41.04], [-8.48, 5.4, 39.0], [-10.5, 1.05, 39.0], [-10.5, 3.94, 39.0], [-10.5, 2.5, 36.95], [-8.48, 3.95, 36.95], [-8.48, 1.04, 36.95], [-8.48, 5.39, 34.93], [-10.52, 1.05, 34.93], [-10.51, 3.94, 34.93], [-10.51, 2.51, 32.85], [-8.48, 3.9, 32.97], [-8.58, 1.01, 32.89], [-8.48, 5.35, 30.96], [-10.55, 1.22, 30.47], [-10.48, 4.1, 31.02]], "relaxed_positions_A": [[-7.6, 1.22, 6.6], [-7.6, 4.52, 6.62], [-9.12, 5.78, 6.88], [-7.6, 2.87, 7.48], [-9.12, 2.85, 8.54], [-9.12, 5.8, 8.77], [-7.6, 5.77, 9.79], [-6.08, 2.96, 10.49], [-7.6, 4.15, 10.63], [-7.6, 1.57, 10.7], [-9.12, 2.75, 12.52], [-6.08, 0.14, 12.6], [-7.6, 1.35, 12.68], [-9.12, 4.34, 13.49], [-7.6, 4.3, 14.53], [-7.6, 1.48, 14.61], [-9.12, 1.44, 15.65], [-7.6, 4.43, 16.46], [-9.12, 5.64, 16.54], [-9.12, 3.03, 16.63], [-7.6, 4.21, 18.46], [-7.6, 1.6, 18.55], [-9.12, 2.81, 18.63], [-7.6, 5.8, 19.43], [-9.12, 5.76, 20.47], [-9.12, 2.94, 20.56], [-7.6, 2.9, 21.59], [-6.08, 0.08, 22.4], [-7.6, 1.29, 22.48], [-7.6, 4.49, 22.57], [-9.14, 5.67, 24.4], [-6.09, 3.08, 24.42], [-7.62, 4.26, 24.55], [-9.16, 1.45, 25.38], [-7.58, 1.42, 26.32], [-7.6, 4.37, 26.48], [-9.09, 4.34, 27.56], [-7.54, 1.47, 28.22], [-9.03, 2.72, 28.5], [-8.99, 0.14, 28.52], [-4.56, 1.22, 6.6], [-4.56, 4.52, 6.62], [-6.08, 5.78, 6.88], [-4.56, 2.87, 7.48], [-6.08, 2.85, 8.54], [-6.08, 5.8, 8.77], [-4.56, 5.77, 9.79], [-3.04, 2.96, 10.49], [-4.56, 4.15, 10.63], [-4.56, 1.57, 10.7], [-6.08, 2.75, 12.52], [-3.04, 0.14, 12.6], [-4.56, 1.35, 12.68], [-6.08, 4.34, 13.49], [-4.56, 4.3, 14.53], [-4.56, 1.48, 14.61], [-6.08, 1.44, 15.65], [-4.56, 4.43, 16.46], [-6.08, 5.64, 16.54], [-6.08, 3.03, 16.63], [-4.56, 4.21, 18.46], [-4.56, 1.6, 18.55], [-6.08, 2.81, 18.63], [-4.56, 5.8, 19.43], [-6.08, 5.76, 20.47], [-6.08, 2.94, 20.56], [-4.56, 2.9, 21.59], [-3.04, 0.08, 22.4], [-4.56, 1.29, 22.48], [-4.56, 4.49, 22.57], [-6.09, 5.65, 24.37], [-3.01, 3.07, 24.45], [-4.55, 4.26, 24.54], [-6.1, 1.46, 25.25], [-4.55, 1.43, 26.23], [-4.55, 4.39, 26.45], [-6.07, 4.37, 27.48], [-4.56, 1.51, 28.07], [-6.04, 2.72, 28.35], [-6.01, 0.16, 28.42], [-1.52, 1.22, 6.6], [-1.52, 4.52, 6.62], [-3.04, 5.78, 6.88], [-1.52, 2.87, 7.48], [-3.04, 2.85, 8.54], [-3.04, 5.8, 8.77], [-1.52, 5.77, 9.79], [-0.0, 2.96, 10.49], [-1.52, 4.15, 10.63], [-1.52, 1.57, 10.7], [-3.04, 2.75, 12.52], [0.0, 0.14, 12.6], [-1.52, 1.35, 12.68], [-3.04, 4.34, 13.49], [-1.52, 4.3, 14.53], [-1.52, 1.48, 14.61], [-3.04, 1.44, 15.65], [-1.52, 4.43, 16.46], [-3.04, 5.64, 16.54], [-3.04, 3.03, 16.63], [-1.52, 4.21, 18.46], [-1.52, 1.6, 18.55], [-3.04, 2.81, 18.63], [-1.52, 5.8, 19.43], [-3.04, 5.76, 20.47], [-3.04, 2.94, 20.56], [-1.52, 2.9, 21.59], [0.0, 0.08, 22.4], [-1.52, 1.29, 22.48], [-1.52, 4.49, 22.57], [-3.01, 5.66, 24.38], [-12.15, 3.05, 24.54], [-1.5, 4.28, 24.58], [-2.97, 1.47, 25.31], [-1.54, 1.44, 26.46], [-1.52, 4.41, 26.52], [-3.05, 4.41, 27.53], [-1.56, 1.55, 28.45], [-3.12, 2.77, 28.41], [-3.17, 0.19, 28.52], [-10.64, 1.22, 6.6], [-10.64, 4.52, 6.62], [-0.0, 5.78, 6.88], [-10.64, 2.87, 7.48], [-0.0, 2.85, 8.54], [-0.0, 5.8, 8.77], [-10.64, 5.77, 9.79], [-9.12, 2.96, 10.49], [-10.64, 4.15, 10.63], [-10.64, 1.57, 10.7], [-12.16, 2.75, 12.52], [-9.12, 0.14, 12.6], [-10.64, 1.35, 12.68], [-12.16, 4.34, 13.49], [-10.64, 4.3, 14.53], [-10.64, 1.48, 14.61], [-12.16, 1.44, 15.65], [-10.64, 4.43, 16.46], [-12.16, 5.64, 16.54], [-12.16, 3.03, 16.63], [-10.64, 4.21, 18.46], [-10.64, 1.6, 18.55], [-12.16, 2.81, 18.63], [-10.64, 5.8, 19.43], [-12.16, 5.76, 20.47], [-12.16, 2.94, 20.56], [-10.64, 2.9, 21.59], [-9.12, 0.08, 22.4], [-10.64, 1.29, 22.48], [-10.64, 4.49, 22.57], [-12.15, 5.68, 24.43], [-9.14, 3.05, 24.49], [-10.64, 4.27, 24.59], [-12.15, 1.45, 25.47], [-10.62, 1.42, 26.5], [-10.62, 4.39, 26.54], [-12.15, 4.38, 27.56], [-10.62, 1.5, 28.49], [-0.0, 2.78, 28.51], [-0.03, 0.17, 28.52], [-0.4, 5.39, 46.97], [-2.42, 0.95, 47.11], [-2.42, 4.03, 47.11], [-2.42, 2.49, 45.15], [-0.4, 3.94, 45.06], [-0.4, 1.04, 45.06], [-0.4, 5.39, 43.02], [-2.42, 1.04, 43.06], [-2.42, 3.93, 43.06], [-2.42, 2.49, 41.0], [-0.4, 3.95, 41.0], [-0.4, 1.03, 41.0], [-0.4, 5.39, 38.96], [-2.42, 1.04, 38.96], [-2.42, 3.93, 38.96], [-2.42, 2.49, 36.91], [-0.4, 3.95, 36.91], [-0.4, 1.03, 36.91], [-0.4, 5.4, 34.9], [-2.43, 1.06, 34.83], [-2.43, 3.93, 34.85], [-2.4, 2.54, 32.76], [-0.38, 3.9, 32.93], [-0.37, 1.01, 32.84], [-0.35, 5.33, 30.94], [-1.72, 1.49, 30.39], [-2.48, 4.33, 31.07], [-4.45, 5.39, 46.97], [-6.48, 0.95, 47.11], [-6.48, 4.03, 47.11], [-6.48, 2.49, 45.15], [-4.45, 3.94, 45.06], [-4.45, 1.04, 45.06], [-4.45, 5.39, 43.02], [-6.48, 1.04, 43.06], [-6.48, 3.93, 43.06], [-6.48, 2.49, 41.0], [-4.45, 3.95, 41.0], [-4.45, 1.03, 41.0], [-4.45, 5.39, 38.96], [-6.48, 1.04, 38.96], [-6.48, 3.93, 38.96], [-6.48, 2.49, 36.91], [-4.45, 3.95, 36.91], [-4.45, 1.03, 36.91], [-4.44, 5.39, 34.85], [-6.46, 1.03, 34.84], [-6.47, 3.94, 34.89], [-6.5, 2.47, 32.82], [-4.5, 3.91, 32.85], [-4.36, 1.01, 32.67], [-4.63, 5.32, 30.8], [-6.62, 1.05, 30.86], [-6.56, 4.0, 30.93], [-8.5, 5.39, 46.97], [-10.53, 0.95, 47.11], [-10.53, 4.03, 47.11], [-10.53, 2.49, 45.15], [-8.5, 3.94, 45.06], [-8.5, 1.04, 45.06], [-8.5, 5.39, 43.02], [-10.53, 1.04, 43.06], [-10.53, 3.93, 43.06], [-10.53, 2.49, 41.0], [-8.5, 3.95, 41.0], [-8.5, 1.03, 41.0], [-8.5, 5.39, 38.96], [-10.53, 1.04, 38.96], [-10.53, 3.93, 38.96], [-10.53, 2.49, 36.91], [-8.5, 3.95, 36.91], [-8.5, 1.03, 36.91], [-8.51, 5.38, 34.91], [-10.54, 1.04, 34.89], [-10.54, 3.94, 34.89], [-10.54, 2.5, 32.83], [-8.51, 3.89, 32.94], [-8.6, 1.0, 32.86], [-8.51, 5.34, 30.96], [-10.56, 1.22, 30.45], [-10.51, 4.09, 30.99]], "largest_force_eV_per_A": 0.066}, "run_times": ["structure search with the learned potential PET-MAD and D3 (241 atoms): 574 s on 16 vCPUs (AMD EPYC).", "r²SCAN+rVV10 potentials and edges of a bulk crystal in our DFT code, 2 runs (3 to 10 atoms): 6 to 8 s each on 16 vCPUs (AMD EPYC, Intel Xeon).", "HSE06 band edges of a bulk crystal in our DFT code, 2 runs (3 to 10 atoms): 9 to 10 s each on 16 vCPUs (AMD EPYC, Intel Xeon).", "r²SCAN+rVV10 relaxation of a slab in our DFT code, 3 runs (81 to 241 atoms): 49 to 971 s each on 16 vCPUs (AMD EPYC, Intel Xeon).", "r²SCAN+rVV10 single point of a slab in our DFT code, 3 runs (81 to 241 atoms): 41 to 302 s each on 16 vCPUs (AMD EPYC)."]}